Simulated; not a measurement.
{"title": "A surface atom hands back one end group and leaves with two (the surface: Si(110), with one H on each top Si atom; the site: 1; the atom's end groups: I₃; the atom's bonds to the solid: 1; the earlier steps: 2 × HI; the group that moves: I)", "sort": "a surface atom hands back one end group and leaves with two", "series": [{"series": "A surface atom hands back one end group and leaves with two (the atom's end groups: I₃; the atom's bonds to the solid: 1; the earlier steps: 2 × HI; the group that moves: I)", "what_changes": "the surface and its site", "here": "Si(110), with one H on each top Si atom; site 1; (*Si)SiI₃"}, {"series": "A surface atom hands back one end group and leaves with two (the surface: Si(110), with one H on each top Si atom; the site: 1; the atom's end groups: X₃; the atom's bonds to the solid: 1; the earlier steps: 2 × HX; the group that moves: X)", "what_changes": "the halogen X", "here": "I"}], "method": "The structures were to be converged with r²SCAN+rVV10 on a slab, in VASP 6.6.1, after any search for them with a learned potential.", "no_result": "The step wasn't searched, since the product of the earlier step (*Si)(*SiH)SiI₂ + HI(g) → (*Si)SiI₃ + *SiH₂ rearranged as it relaxed. ", "run_times": ["r²SCAN+rVV10 relaxation in VASP, with the learned potential PET-MAD choosing the steps (84 atoms): 500 s on 16 vCPUs (AMD EPYC).", "r²SCAN+rVV10 single point in VASP, after a rough start in RPBE, 7 runs (84 to 88 atoms): 209 to 348 s each on 32 vCPUs (AMD EPYC, Intel Xeon).", "search for the lowest product with the learned potential PET-MAD and D3(BJ), 3 runs (86 to 88 atoms): 161 to 508 s each on 16 vCPUs (AMD EPYC).", "r²SCAN+rVV10 relaxation in VASP, with the learned potential PET-MAD choosing the steps, 6 runs (84 to 88 atoms): 265 to 1,036 s each on 32 vCPUs (AMD EPYC, Intel Xeon).", "r²SCAN+rVV10 relaxation of a molecule in VASP, with the learned potential PET-MAD choosing the steps (2 atoms): 52 s on 8 vCPUs (AMD EPYC).", "r²SCAN+rVV10 single point of a molecule in VASP, after a rough start in RPBE (2 atoms): 125 s on 8 vCPUs (AMD EPYC)."]}